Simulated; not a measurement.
{"series": "Competing phases: perovskite AZrO₃ with 4 Sn for Zr in 8 formula units, with its cations in a quasi-random order, stress-free", "what_changes": "A", "about": "These values are gathered from the members' own records, and the series may have further members that aren't given here. A pair of members is compared in the methods that have both. The methods disagree on it if two put it in opposite orders, each by more than any stated margin, and it's otherwise too close to tell if one is within that margin. Signs are counted likewise. A percentage is null where the mean size is within the margin. Agreement between methods doesn't show that they're right.", "quantities": [{"quantity": "its energy over the compounds into which it could split, in meV per formula unit", "methods_and_checks": ["DFT in VASP at 0 K, in small ordered cells, from structures that the learned potential PET-MAD proposed. Each functional has its own relaxations, but for HSE06, which is on the r²SCAN+rVV10 structures. For such cells it has no check against measurements. A doped cell is one arrangement in one shape of cell, either of which can decide the sign of a change."], "members": [{"member": "Ba", "note": "As the cell repeats, its added Sn atoms form an endless network of sites under 4 Å apart.", "r²SCAN+rVV10": -69.1, "PBEsol": -78.5, "LDA": -79.2, "HSE06": -62.9}, {"member": "Sr", "note": "As the cell repeats, its added Sn atoms form an endless network of sites under 4 Å apart.", "r²SCAN+rVV10": -39.2, "PBEsol": -45.3, "LDA": -45.8, "HSE06": -37.6}], "agreement": {"margin": 1.5, "all methods": {"on_each_member's_sign": {"agree": 2, "disagree": 0}, "on_each_pair's_order": {"agree": 1, "disagree": 0}}, "PBEsol against r²SCAN+rVV10": {"on_each_member's_sign": {"agree": 2, "disagree": 0}, "on_each_pair's_order": {"agree": 1, "disagree": 0}, "mean_difference": -7.75, "mean_absolute_difference_as_percent_of_the_mean_size": 14.3, "mean_absolute_difference_in_changes_between_members_as_percent_of_their_mean_size": 11.0}, "LDA against r²SCAN+rVV10": {"on_each_member's_sign": {"agree": 2, "disagree": 0}, "on_each_pair's_order": {"agree": 1, "disagree": 0}, "mean_difference": -8.35, "mean_absolute_difference_as_percent_of_the_mean_size": 15.4, "mean_absolute_difference_in_changes_between_members_as_percent_of_their_mean_size": 11.7}, "HSE06 against r²SCAN+rVV10": {"on_each_member's_sign": {"agree": 2, "disagree": 0}, "on_each_pair's_order": {"agree": 1, "disagree": 0}, "mean_difference": 3.9, "mean_absolute_difference_as_percent_of_the_mean_size": 7.2, "mean_absolute_difference_in_changes_between_members_as_percent_of_their_mean_size": 15.4}}}]}